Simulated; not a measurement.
{"formula": "Cr3PdPt12", "space_group": "P4/mmm", "property": "magnetic ground state among collinear orders", "method": {"name": "r²SCAN", "program": "dft", "known_error": "On metals of V to Ni other than oxides and halides in our tests, it told rightly whether a magnet has a net moment or is an antiferromagnet in 82 of 96, made strong magnets' net moments 14% too large on average, and gave moments to 13 of 22 that have no magnetic order. Its competing phases and elements may have used any of our builds. Put on one zero, their energies agreed within 0.13 meV per atom in nine of ten, but about one magnetic run in fifty ended in another state."}, "notes": ["The moments are spins alone, and a site's is that within a sphere whose radius is about 0.4 of its atom's shortest bond.", "A label such as Cr1 counts that element's sites, in the structure's order.", "The values with spin–orbit coupling rest on a further run, with no atom moved and the spins started along c. All the others leave it out.", "Plain r²SCAN's moments in the antiferromagnetic metals that we tested were about right where the measured ones are large, but 1 to 2 μB too high where those are about 2 μB or less. Plain r²SCAN also gives moments, small or large, to many metals that have no magnetic order."], "caution": "Some of these results are doubtful; see the notes after them.", "values": {"magnetic_order": "antiferromagnetic", "kind_of_order_is_decided_in_this_method": true, "net_moment_μB_per_formula_unit": 0.0, "site_moments_μB": {"Cr1": [3.27, -3.27], "Cr2": [3.13, -3.13], "Pd": [0.23, -0.23]}, "with_spin_orbit": {"sizes_of_spin_moments_μB": {"Cr": {"from": 3.13, "to": 3.25}, "Pd": 0.23}}, "without_it_on_the_same_k_points": {"sizes_of_spin_moments_μB": {"Cr": {"from": 3.13, "to": 3.26}, "Pd": 0.24}}, "list_of_orders": [{"order": "the ground state's order (spins opposed in all of the Cr1–Cr2 pairs at 3.89 Å, all of the Cr1–Cr1 pairs at 3.90 Å and none of the Cr2–Cr2 pairs at 7.85 Å)", "energy_meV_per_magnetic_atom": -21}, {"order": "spins opposed in all of the Cr1–Cr2 pairs at 3.89 Å, all of the Cr1–Cr1 pairs at 3.90 Å and all of the Cr2–Cr2 pairs at 7.85 Å", "energy_meV_per_magnetic_atom": -16.2}, {"order": "spins opposed in none of the Cr1–Cr2 pairs at 3.89 Å, none of the Cr1–Cr1 pairs at 3.90 Å and all of the Cr2–Cr2 pairs at 7.85 Å", "energy_meV_per_magnetic_atom": -11.5}, {"order": "parallel spins", "energy_meV_per_magnetic_atom": 0}]}, "structure": {"cell": {"a": 3.907, "c": 15.654}, "sites": [["Cr", "1a", 0, 0, 0], ["Cr", "2g", 0, 0, 0.2503], ["Pd", "1b", 0, 0, 0.5], ["Pt", "1c", 0.5, 0.5, 0], ["Pt", "1d", 0.5, 0.5, 0.5], ["Pt", "2h", 0.5, 0.5, 0.2485], ["Pt", "4i", 0, 0.5, 0.1249], ["Pt", "4i", 0, 0.5, 0.3715]], "relaxed_in": "r²SCAN", "starting_structure": "a guess, made by putting other elements into another crystal's structure, and relaxing or resizing it with learned potentials"}, "ground_state": {"method": "r²SCAN", "program": "dft", "energy_above_hull_meV_per_atom": 0}, "notes_on_the_results": {"notes": ["By their coarse meshes of k-points, the list's energies can be several meV off.", "Spins are opposed in all of the Cr1–Cr1 pairs at 3.91 Å and in all of the Cr2–Cr2 pairs at 3.91 Å.", "This is the lowest state found from 13 collinear starts. The list's distances and energies, per Cr, are from rougher runs with fewer k-points, on the structure relaxed from parallel spins. With the two compared states relaxed and with the full k-points, this state lies 30 meV per Cr below parallel spins. The list leaves out further states, from −4.0 up."]}}